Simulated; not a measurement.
{"formula": "FrCuCoS2", "space_group": "I-4m2", "property": "Bader charges", "method": {"name": "r²SCAN, with Bader's analysis of the density", "program": "our DFT code", "known_error": "In our tests on over 100 crystals, our DFT code's and VASP's mean charges of an element differed by 0.01 e in the median, and by about 0.3 e at most, in perchlorates, where our DFT code's match a calculation with all the electrons."}, "notes": ["A Bader charge is not an oxidation state: in a salt it's usually smaller, and in an alloy it also counts how the atoms share the space.", "Our own script averages the atoms' charges, and gives any maximum of the density on a bond between two like atoms of a non-metal or metalloid to those atoms.", "The values leave out spin–orbit coupling.", "The remaining notes are on the crystal's structure and ground state.", "Nearly all the compounds of Fr from which the hull is built are copies of like elements' compounds, so a missing competing phase is likelier than usual.", "r²SCAN's large moments can open a gap in a chalcogenide or pnictide of Fe, Co or Ni that is really a metal, as FeSe is, though a real gap may also be over twice as wide.", "r²SCAN can choose the wrong magnetic order, or give one to a crystal that really has none."], "structure": {"cell": {"a": 3.991, "c": 14.271}, "sites": [["Fr", "2a", 0, 0, 0], ["Cu", "2c", 0, 0.5, 0.25], ["Co", "2d", 0, 0.5, 0.75], ["S", "4e", 0, 0, 0.3371]], "relaxed_in": "r²SCAN", "starting_structure": "a guess, made by putting other elements into another crystal's structure, with its cell estimated from like compounds, by learned potentials and a fit to DFT's volumes"}, "values": {"mean_charges_e": {"Fr": 0.81, "Cu": 0.5, "Co": 0.83, "S": -1.07}, "mean_basin_volumes_Å3": {"Fr": 36.9, "Cu": 13.0, "Co": 12.5, "S": 25.6}}, "ground_state": {"method": "r²SCAN", "program": "our DFT code", "energy_above_hull_meV_per_atom": 1, "magnetic_order": "antiferromagnetic"}, "run_times": {"this_property": ["Our DFT code, r²SCAN single point with Bader charges (10 atoms, 160 k-points, spin-polarised): 2.0 min on 4 vCPUs (Intel Xeon)."]}}